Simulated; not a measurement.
{"material": "Pm-3m LuMg(100) on P4mm BaTiO₃(100)", "family": "metals on semiconductors and insulators", "design": {"substrate": "BaTiO3", "film": "LuMg", "fit": 1}, "method": "One abrupt interface between two stoichiometric slabs in vacuum, at 0 K, with the film strained to the substrate. The bulk runs that line the slabs up are on that build too, but HSE06's edges are from an earlier one, and keep the places that they have there against the middle of r²SCAN+rVV10's gap. Indices are on the axes of each space group's standard setting. Each crystal was relaxed beforehand in r²SCAN+rVV10 in VASP. The learned potential PET-MAD ranked its faces and endings, and with D3 chose the arrangement, and but for magnetic metals and some other magnets set the film's thinning and inner displacements and each slab's far face, which DFT holds as they are. On earlier builds of our DFT code (PAW, 480 eV, dipole correction), r²SCAN+rVV10 first relaxed up to 6 Å on each side of the interface, and the same atoms of each slab alone, for up to three pairs of endings. The values are those of the pair with the highest work of separation less the cost of its two cuts, which is the potential's less what the bare slabs gain in DFT. Band edges are those of the unstrained bulk crystals in HSE06, plus any spin–orbit shift, lined up by the atoms' potentials in each slab's middle, and followed to the interface along any field there. The spin–orbit shifts of BaTiO₃ are from r²SCAN in VASP.", "check_against_measurements": {"summary": "The barriers were compared with published measurements on 249 pairs, whatever face was measured and with a pair's two barriers related by its measured gap, and were 0.45 eV off for electrons and 0.53 for holes (root mean square), with the largest misses on wide gaps. Their differences between two substrates under one metal beat predicting none, though for electrons only narrowly without the gaps of over 5 eV, but those between two metals on one substrate didn't: they were 0.44 eV off against 0.38, though 70% of those measured at 0.2 eV or more had the right sign. The works were compared with those of 62 pairs, mostly from liquid drops on ceramics or glass and then raised by 28% (the median by which the solid metals' calculated surface energies exceed their liquids' measured surface tensions), and were 0.76 J/m² too high on average, most of all on nitrides, SiC and diamond, and their differences were worse than predicting none (1.04 against 0.54 J/m²). The dipole is unchecked. Where two metals' barriers were calculated to differ by 0.65 eV or more, the measured difference was typically a third of that, so a ranking of metals is the calculation's, and may not hold in real contacts. The 25 electron barriers that were calculated at 0.6 eV or less, with 1.5 eV or more for holes, were 0.5 eV too low on average. About a fifth of the library was added after this comparison: most of its magnets, ordered alloys and semimetals, every crystal of over 24 atoms, and those with Pr, Nd or a noble gas. Eleven electron barriers with those metals, seven of them Cr's, were then 0.77 eV off, or 0.43 without Cr on BN, which was 2.2 eV too low. Three more were stopped unfinished.", "properties": {"electron barrier": {"bar": "missed, with an error in a change of substrate of 0.63 eV, against a bar of 0.40 and 1.31 for predicting no change", "least_change_taken_as_resolved": "0.65 eV"}, "hole barrier": {"bar": "missed, with an error in a change of substrate of 0.80 eV, against a bar of 0.40 and 1.71 for predicting no change", "least_change_taken_as_resolved": "0.8 eV"}}, "failed": {"a barrier's change between two metals on one substrate": "an error of 0.44 eV, against a bar of 0.40 and 0.38 for predicting no change", "work of separation": "an error in a change of 1.04 J/m², against a bar of 0.45 and 0.54 for predicting no change"}}, "known_limit": "Against measurements of liquid metals on crystals with a gap, this method's works of separation did worse than predicting no change. They are those of ideal, clean faces, and can be many times the measured ones, above all on diamond, SiC and nitrides.", "warnings": ["Nothing tests how far the two crystals would react in time, or whether this interface could be grown. Other faces, endings or oxygen contents can give very different values."], "caution": "Some of these results are doubtful; see the notes after them.", "substrate": {"formula": "BaTiO3", "space_group": "P4mm", "lattice_lengths_A": [3.976, 3.976, 4.038], "face": "(100)", "cells_in_the_ending": 1, "outer_planes_before_relaxing": "TiO₂, BaO at 2.0 Å", "on_the_relaxed_bare_face": "each element's outermost atom lies at a depth of 0.0 Å for O, 0.1 Å for Ti and 1.9 Å for Ba", "hse06_gap_eV": 3.28, "r2scan_rvv10_gap_without_spin_orbit_coupling_eV": 2.21, "spin_orbit_coupling_included": true, "bare_ionisation_energy_eV": 7.42, "bare_electron_affinity_eV": 4.13}, "film": {"formula": "LuMg", "space_group": "Pm-3m", "lattice_lengths_A": [3.71, 3.71, 3.71], "face": "(100)", "cells_in_the_ending": 1, "outer_planes_before_relaxing": "Lu, Mg at 1.9 Å", "on_the_relaxed_bare_face": "each element's outermost atom lies at a depth of 0.0 Å for Lu and 1.8 Å for Mg", "note": "The lattice lengths are the unstrained crystal's, and the bare levels the strained film's.", "bare_work_function_eV": 3.2}, "fit": "5 cells of LuMg(100) on 4 of BaTiO₃(100), with [02-1] along [010], in 64.2 Å² and 140 atoms; the film is strained by −2.6% and −4.1% in the plane and +4.1% along its normal", "values": {"electron_barrier_eV": 0.07, "hole_barrier_eV": 3.21, "work_of_separation_J_per_m2": 2.83, "shortest_distance_across_A": 2.13, "interface_dipole_eV": -1.0}, "standard_errors": {"electron_barrier_eV": 0.2, "hole_barrier_eV": 0.2, "interface_dipole_eV": 0.2}, "definitions": {"electron_barrier_eV": "The substrate's conduction edge less the Fermi level.", "hole_barrier_eV": "The Fermi level less the substrate's valence edge.", "work_of_separation_J_per_m2": "The energy to part the interface into two relaxed slabs, with the film still strained.", "shortest_distance_across_A": "The shortest distance between an atom of the substrate and one of the film.", "interface_dipole_eV": "How far joining raises the film's levels against the substrate's, from where a common vacuum level puts them.", "standard_errors": "Rough allowances for tied endings, a field in a slab, charge in r²SCAN's bands or a semimetal's gap on the k-mesh. They aren't statistical, and leave out the method's own error."}, "search": ["the learned potential PET-MAD, with D3's dispersion, relaxed 32 placings of 4 pairs of endings, and has a work of separation of 2.96 J/m² for this one", "BaTiO₃ ends, before relaxing and in one cell of its face, in TiO₂, BaO at 2.0 Å", "LuMg ends, before relaxing and in one cell of its face, in Lu, Mg at 1.9 Å"], "other_endings": ["in the same DFT with LuMg ending in Mg, Lu at 1.9 Å, which ranks 1.38 J/m² behind: electron barrier 0.12 eV, hole barrier 3.17 eV, dipole −0.81 eV and work of separation 1.44 J/m², with a bare work function of 3.44 eV for LuMg and Mg–O nearest across (its joined cell's furthest atom, of Mg, moved 0.99 Å; less sure, for charge in r²SCAN's own bands)"], "bonding": "shortest distance across 2.13 Å (Lu–O, the film's atom first); contacts within 1.17 times their covalent radii and 0.7 Å of both atoms' shortest: Lu–O 20.2 per nm² at 2.13–2.36 Å, Lu–Ti 3.1 per nm² at 2.77–2.78 Å", "structure": {"cell_A": [[7.952, 0.0, 0.0], [0.0, 8.076, 0.0], [0.0, 0.0, 48.0]], "symbols": "Ba O Ti O O Ba O Ti O O Ba O Ti O O Ba O Ti O O Ba O Ti O O Ba O Ti O O Ba O Ti O O Ba O Ti O O Ba O Ti O O Ba O Ti O O Ba O Ti O O Ba O Ti O O Ba O Ti O O Ba O Ti O O Ba O Ti O O Ba O Ti O O Ba O Ti O O Ba O Ti O O Ba O Ti O O Ba O Ti O O Mg Lu Mg Lu Mg Lu Mg Lu Mg Lu Mg Lu Mg Lu Mg Lu Mg Lu Mg Lu Mg Lu Mg Lu Mg Lu Mg Lu Mg Lu Mg Lu Mg Lu Mg Lu Mg Lu Mg Lu", "substrate_atoms": 100, "positions_from_the_learned_potential_A": [[0.01, 0.02, 7.33], [1.98, 1.97, 7.28], [2.0, 2.07, 9.18], [1.99, 3.97, 9.19], [7.94, 1.98, 9.19], [0.0, 0.01, 11.23], [1.99, 1.97, 11.22], [1.99, 2.09, 13.19], [1.99, 3.95, 13.19], [0.0, 1.97, 13.19], [0.0, 0.01, 15.18], [1.99, 1.97, 15.18], [1.99, 2.09, 17.17], [1.99, 3.95, 17.17], [0.0, 1.97, 17.17], [0.0, 0.01, 19.16], [1.99, 1.97, 19.16], [1.97, 2.03, 21.08], [1.98, 4.01, 21.16], [7.95, 2.0, 21.16], [0.0, 8.04, 23.12], [1.93, 2.03, 23.17], [2.01, 1.86, 25.04], [2.11, 3.93, 25.4], [0.02, 2.0, 25.58], [0.01, 4.06, 7.33], [1.98, 6.01, 7.28], [2.0, 6.11, 9.18], [1.99, 8.01, 9.19], [7.94, 6.02, 9.19], [0.0, 4.05, 11.23], [1.99, 6.01, 11.22], [1.99, 6.13, 13.19], [1.99, 7.99, 13.19], [0.0, 6.01, 13.19], [0.0, 4.05, 15.18], [1.99, 6.01, 15.18], [1.99, 6.13, 17.17], [1.99, 7.99, 17.17], [0.0, 6.01, 17.17], [0.0, 4.05, 19.16], [1.99, 6.01, 19.16], [1.97, 6.05, 21.07], [1.98, 8.02, 21.19], [0.01, 6.03, 21.2], [7.94, 4.04, 23.13], [1.98, 5.96, 23.26], [1.98, 5.97, 25.15], [2.12, 8.01, 25.17], [0.0, 6.04, 25.41], [3.99, 0.02, 7.33], [5.96, 1.97, 7.28], [5.98, 2.07, 9.18], [5.96, 3.97, 9.19], [3.97, 1.98, 9.19], [3.98, 0.01, 11.23], [5.96, 1.97, 11.22], [5.96, 2.09, 13.19], [5.96, 3.95, 13.19], [3.98, 1.97, 13.19], [3.98, 0.01, 15.18], [5.96, 1.97, 15.18], [5.96, 2.09, 17.17], [5.96, 3.95, 17.17], [3.98, 1.97, 17.17], [3.98, 0.01, 19.16], [5.96, 1.97, 19.16], [5.99, 2.0, 21.08], [5.98, 4.03, 21.19], [3.97, 2.0, 21.19], [3.99, 8.05, 23.01], [6.02, 1.97, 23.16], [5.93, 2.14, 25.04], [5.83, 4.07, 25.17], [3.98, 2.01, 25.24], [3.99, 4.06, 7.33], [5.96, 6.01, 7.28], [5.98, 6.11, 9.18], [5.96, 8.01, 9.19], [3.97, 6.02, 9.19], [3.98, 4.05, 11.23], [5.96, 6.01, 11.22], [5.96, 6.13, 13.19], [5.96, 7.99, 13.19], [3.98, 6.01, 13.19], [3.98, 4.05, 15.18], [5.96, 6.01, 15.18], [5.96, 6.13, 17.17], [5.96, 7.99, 17.17], [3.98, 6.01, 17.17], [3.98, 4.05, 19.16], [5.96, 6.01, 19.16], [5.97, 6.05, 21.08], [5.98, 8.05, 21.16], [3.98, 6.03, 21.19], [3.97, 4.03, 23.01], [5.98, 6.11, 23.24], [5.97, 6.11, 25.15], [5.84, 0.08, 25.38], [3.98, 6.05, 25.45], [2.39, 5.23, 40.72], [3.18, 7.65, 38.73], [2.39, 5.23, 36.81], [3.18, 7.65, 34.92], [2.39, 5.23, 32.99], [3.24, 7.67, 31.23], [2.6, 5.43, 29.06], [3.85, 8.08, 26.55], [3.98, 2.0, 40.72], [4.77, 4.42, 38.73], [3.98, 2.0, 36.81], [4.77, 4.42, 34.92], [3.98, 2.0, 32.99], [4.71, 4.4, 31.22], [3.98, 2.0, 29.06], [4.11, 4.03, 26.56], [7.16, 3.61, 40.72], [0.0, 6.04, 38.73], [7.16, 3.61, 36.81], [7.95, 6.04, 34.92], [7.16, 3.61, 32.99], [7.95, 6.04, 31.0], [6.6, 3.61, 29.04], [7.94, 6.03, 27.61], [0.8, 0.38, 40.72], [1.59, 2.8, 38.73], [0.8, 0.38, 36.81], [1.59, 2.8, 34.92], [0.8, 0.38, 32.99], [1.49, 2.9, 30.93], [1.36, 0.37, 29.04], [1.08, 3.21, 27.35], [5.57, 6.84, 40.72], [6.36, 1.19, 38.73], [5.57, 6.84, 36.81], [6.36, 1.19, 34.92], [5.57, 6.84, 32.99], [6.46, 1.09, 30.93], [5.35, 6.65, 29.06], [6.91, 0.79, 27.32]], "relaxed_positions_A": [[0.01, 0.02, 7.33], [1.98, 1.97, 7.28], [2.0, 2.07, 9.18], [1.99, 3.97, 9.19], [7.94, 1.98, 9.19], [0.0, 0.01, 11.23], [1.99, 1.97, 11.22], [1.99, 2.09, 13.19], [1.99, 3.95, 13.19], [0.0, 1.97, 13.19], [0.0, 0.01, 15.18], [1.99, 1.97, 15.18], [1.99, 2.09, 17.17], [1.99, 3.95, 17.17], [0.0, 1.97, 17.17], [0.0, 0.01, 19.16], [1.99, 1.97, 19.16], [1.97, 2.02, 21.09], [1.97, 4.01, 21.16], [7.95, 1.99, 21.17], [-0.0, 8.03, 23.13], [1.93, 2.02, 23.17], [2.0, 1.88, 25.04], [2.12, 3.9, 25.4], [0.0, 2.0, 25.57], [0.01, 4.06, 7.33], [1.98, 6.01, 7.28], [2.0, 6.11, 9.18], [1.99, 8.01, 9.19], [7.94, 6.02, 9.19], [0.0, 4.05, 11.23], [1.99, 6.01, 11.22], [1.99, 6.13, 13.19], [1.99, 7.99, 13.19], [0.0, 6.01, 13.19], [0.0, 4.05, 15.18], [1.99, 6.01, 15.18], [1.99, 6.13, 17.17], [1.99, 7.99, 17.17], [0.0, 6.01, 17.17], [0.0, 4.05, 19.16], [1.99, 6.01, 19.16], [1.97, 6.04, 21.09], [1.97, 8.03, 21.19], [0.0, 6.03, 21.21], [7.95, 4.05, 23.14], [1.98, 5.95, 23.29], [1.99, 6.0, 25.19], [2.16, 8.01, 25.15], [-0.0, 6.04, 25.52], [3.99, 0.02, 7.33], [5.96, 1.97, 7.28], [5.98, 2.07, 9.18], [5.96, 3.97, 9.19], [3.97, 1.98, 9.19], [3.98, 0.01, 11.23], [5.96, 1.97, 11.22], [5.96, 2.09, 13.19], [5.96, 3.95, 13.19], [3.98, 1.97, 13.19], [3.98, 0.01, 15.18], [5.96, 1.97, 15.18], [5.96, 2.09, 17.17], [5.96, 3.95, 17.17], [3.98, 1.97, 17.17], [3.98, 0.01, 19.16], [5.96, 1.97, 19.16], [5.99, 2.01, 21.1], [5.98, 4.02, 21.19], [3.98, 2.0, 21.19], [3.98, 8.05, 22.99], [6.03, 1.98, 23.17], [5.94, 2.13, 25.04], [5.79, 4.07, 25.16], [3.98, 2.0, 25.27], [3.99, 4.06, 7.33], [5.96, 6.01, 7.28], [5.98, 6.11, 9.18], [5.96, 8.01, 9.19], [3.97, 6.02, 9.19], [3.98, 4.05, 11.23], [5.96, 6.01, 11.22], [5.96, 6.13, 13.19], [5.96, 7.99, 13.19], [3.98, 6.01, 13.19], [3.98, 4.05, 15.18], [5.96, 6.01, 15.18], [5.96, 6.13, 17.17], [5.96, 7.99, 17.17], [3.98, 6.01, 17.17], [3.98, 4.05, 19.16], [5.96, 6.01, 19.16], [5.98, 6.06, 21.1], [5.98, 8.04, 21.15], [3.98, 6.03, 21.2], [3.97, 4.02, 22.99], [5.97, 6.12, 23.28], [5.95, 6.09, 25.18], [5.83, 0.09, 25.39], [3.98, 6.04, 25.56], [2.39, 5.22, 40.85], [3.18, 7.65, 38.86], [2.39, 5.22, 36.94], [3.18, 7.65, 35.05], [2.38, 5.22, 33.12], [3.22, 7.67, 31.33], [2.6, 5.39, 29.11], [3.85, 8.09, 26.51], [3.98, 1.99, 40.85], [4.77, 4.42, 38.86], [3.98, 1.99, 36.94], [4.77, 4.42, 35.05], [3.98, 1.99, 33.12], [4.73, 4.4, 31.32], [3.97, 1.99, 29.12], [4.1, 3.99, 26.51], [7.16, 3.61, 40.85], [0.0, 6.03, 38.86], [7.16, 3.61, 36.94], [7.95, 6.03, 35.05], [7.16, 3.61, 33.12], [7.95, 6.03, 31.12], [6.62, 3.59, 29.06], [7.94, 6.02, 27.65], [0.8, 0.38, 40.85], [1.59, 2.8, 38.86], [0.8, 0.38, 36.94], [1.59, 2.8, 35.05], [0.79, 0.38, 33.12], [1.45, 2.92, 30.99], [1.33, 0.38, 29.07], [1.06, 3.22, 27.28], [5.57, 6.84, 40.85], [6.36, 1.19, 38.86], [5.57, 6.84, 36.94], [6.36, 1.19, 35.05], [5.57, 6.84, 33.12], [6.5, 1.07, 30.99], [5.34, 6.68, 29.1], [6.92, 0.77, 27.26]], "largest_force_eV_per_A": 0.031}, "notes_on_the_results": {"warnings": ["The Fermi level has reached r²SCAN's own conduction band, whose carriers hold it back, so the barriers are less sure. The edges are read just behind the relaxed atoms.", "The 4f electrons of Lu are held in the core, as for a trivalent atom. The earlier builds, which ran the first relaxations and any first HSE06 run, had pslibrary's PAW files with an added f projector that was set by agreement with VASP."]}, "run_times": ["structure search with the learned potential PET-MAD and D3 (140 atoms): 319 s on 16 vCPUs (Intel Xeon).", "r²SCAN+rVV10 potentials and edges of a bulk crystal in our DFT code (5 atoms): 7 s on 16 vCPUs (Intel Xeon).", "HSE06 band edges of a bulk crystal in our DFT code (5 atoms): 14 s on 16 vCPUs (Intel Xeon).", "r²SCAN+rVV10 relaxation of a slab in our DFT code, 4 runs (40 to 140 atoms): 94 to 2,739 s each on 16 vCPUs (AMD EPYC, Intel Xeon).", "r²SCAN+rVV10 single point of a slab in our DFT code, 4 runs (40 to 140 atoms): 58 to 2,153 s each on 16 vCPUs (AMD EPYC).", "r²SCAN+rVV10 relaxation of a slab in our DFT code (100 atoms): 152 s on 16 vCPUs (Intel Xeon).", "r²SCAN+rVV10 single point of a slab in our DFT code (100 atoms): 102 s on 16 vCPUs (AMD EPYC).", "r²SCAN+rVV10 single point of a slab in our DFT code, 3 runs (100 to 140 atoms): 133 to 564 s each on 16 vCPUs (Intel Xeon).", "r²SCAN+rVV10 single point of a slab in our DFT code, 2 runs (40 atoms): 39 to 96 s each on 8 vCPUs (AMD EPYC).", "potentials and band edges of a bulk crystal in our DFT code, in r²SCAN+rVV10 (5 atoms): 9 s on 16 vCPUs (AMD EPYC).", "HSE06 band edges of BaTiO₃, at listed points and over the zone, in our DFT code (5 atoms): 11 s on 16 vCPUs (AMD EPYC)."]}